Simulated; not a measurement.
{"title": "Diffusion of Rh through Nb₂N, as an interstitial", "series": ["Guests in Nb₂N, between the sites", "Rh in conducting nitrides, between the sites"], "method": "Plane-wave PAW DFT in our DFT code, in a neutral periodic cell of the ideal crystal, of fixed size, at 0 K, with no zero-point energy or spin–orbit coupling. The learned potential PET-OMat-S 1.0 proposed starting structures, and gives none of the values. r²SCAN relaxed them with quicker settings: a 2×2×2 k-mesh, a smearing of 0.2 eV, coarser grids, larger cores for a host's late metals, and plane waves that fade out around 390 eV. r²SCAN's energies are single points at those structures, on a 6×6×6 mesh (interpolated from a coarser one) with that cutoff at 510 eV and a search for lower electronic and magnetic states, and are extrapolated from a smearing of 0.1 eV to none. PBEsol, RPBE and optB86b-vdW gave single points on the coarse mesh, with spin only where r²SCAN has moments and with those structures stretched to each one's own lattice, and take r²SCAN's correction for the mesh.", "search": "The potential found 9 forms and tried 40 paths between them. r²SCAN then made 12 relaxations, screened the saddles that could matter by single points, and made 4 climbing-image elastic bands, from bent starts. No saddle's vibrations were calculated. The search lets the guest push out a host atom that stays near, but adds no other defect to the ideal crystal. This is diffusion through the perfect lattice, while in a real film grain boundaries are often much faster.", "definitions": "The migration barrier is the highest saddle of the lowest path found on which the guest can travel without end, over the defect's lowest form. The highest saddle over the guest's own element is the solution energy plus the barrier. The guest comes from face-centred cubic Rh. A relaxation volume is by how much the defect would swell the crystal at a fixed shape (which the bulk modulus also assumes), and directions are on the conventional cell's three axes.", "known_errors": "Interstitials' barriers in compounds haven't been checked against measurements. In tests, a final mesh 1.6 times as dense moved 9 barriers by 0.01 eV on average (0.4% of their size, and 0.03 eV at most), and 21 vacancies' formation energies by 0.03 eV on average (1.4% of their size, and 0.13 eV at most). Cells of twice the size moved 14 barriers by 0.09 eV on average (3.0% of their size, and 0.39 eV at most), and 12 vacancies' formation energies by 0.07 eV on average (2.3% of their size, and 0.29 eV at most). VASP in our DFT code's place moved 7 barriers by 0.01 eV on average (0.3% of their size, and 0.02 eV at most), and 4 vacancies' formation energies by 0.01 eV on average (0.3% of their size, and 0.02 eV at most). The search can miss a lower path or form. Of 53 routes that a test searched again, twice as hard and with other potentials, 4 ended with a saddle or a resting form over 0.1 eV lower, and 2 with one that much higher, by up to 23% of the barrier. ", "doubts": ["Some of these results are doubtful; see the notes after them."], "host": {"name": "Nb₂N", "structure": "ε-Fe₂N type, a hexagonal metal with half its octahedral holes filled", "space_group": "P-31m (162)", "r²SCAN lattice constants, Å": [5.304, 5.304, 4.977], "r²SCAN bulk modulus, GPa": 270, "supercell": "108 sites, at least 11.72 Å from their images", "formation energy, eV per atom": {"r²SCAN": -1.05, "PBEsol": -1.07, "RPBE": -0.81, "optB86b-vdW": -1.05}, "r²SCAN mean Bader charges, e": {"Nb": 0.89, "N": -1.78}, "r²SCAN chemical potentials, in eV from the pure elements'": {"Nb-rich": {"Nb": 0.0, "N": -3.15}, "N-rich": {"Nb": -1.58, "N": 0.0}}}, "values": {"migration barrier, eV": {"r²SCAN": 0.76, "PBEsol": 0.65, "RPBE": 0.67, "optB86b-vdW": 0.66}, "solution energy, eV": {"r²SCAN": 5.13, "PBEsol": 5.37, "RPBE": 5.14, "optB86b-vdW": 5.13}, "highest saddle over the guest's own element, eV": {"r²SCAN": 5.89, "PBEsol": 6.02, "RPBE": 5.81, "optB86b-vdW": 5.79}, "directions": "That barrier is for travel within the (0 0 1) plane or any equivalent.", "migration barrier in all three dimensions, eV": {"r²SCAN": 1.81, "PBEsol": 1.82, "RPBE": 1.69, "optB86b-vdW": 1.85}, "agreement": "r²SCAN, PBEsol, RPBE and optB86b-vdW put the migration barrier from 0.65 to 0.76 eV, a spread of 14% of r²SCAN's value."}, "rates": {"about": "Each is log₁₀ of a rate in s⁻¹, as ν exp(−E/kT) with that functional's energy. ν is 3.6 THz, the frequency in a sine-shaped well of the limiting hop's r²SCAN height, length and mass. That leaves out the entropy and the number of equivalent hops, which can add two or more decades, and an error of 0.1 eV is 0.75 decades at 400 °C.", "one interstitial's passages over the highest saddle": {"100 °C": {"r²SCAN": 2.3, "PBEsol": 3.8, "RPBE": 3.5, "optB86b-vdW": 3.6}, "400 °C": {"r²SCAN": 6.8, "PBEsol": 7.7, "RPBE": 7.5, "optB86b-vdW": 7.6}, "800 °C": {"r²SCAN": 9.0, "PBEsol": 9.5, "RPBE": 9.4, "optB86b-vdW": 9.5}}}, "the lowest form, in r²SCAN": {"form": "The guest lies off the sites, 2.17 Å from the nearest.", "guest's nearest atoms' distances, Å": {"Nb": [2.41, 2.41, 2.41, 2.41, 2.41, 2.41], "N": [2.62, 2.62, 3.07, 3.07, 3.07, 3.07, 3.07, 3.07]}, "guest's Bader charge, e": -1.08, "guest's Bader volume, Å³": 15.7, "guest's moment, μB": 0.0, "relaxation volume, Å³": 15.5, "atoms around the guest (x y z from it, Å)": "Nb -1.94 0.00 1.43; Nb 0.97 -1.68 1.43; Nb 0.97 1.68 1.43; Nb -0.97 -1.68 -1.44; Nb 1.94 0.00 -1.44; Nb -0.97 1.68 -1.44; N 0.00 0.00 2.62; N 0.00 0.00 -2.62; N 0.00 -3.07 0.00; N -2.66 -1.54 0.00; N 2.66 -1.54 0.00; N 2.66 1.54 0.00; N 0.00 3.07 0.00; N -2.66 1.54 0.00"}, "the highest saddle, in r²SCAN": {"on a hop in which": "the guest moves 1.52 Å", "guest's nearest atoms' distances, Å": {"Nb": [2.21, 2.21, 2.67, 2.67, 2.68, 2.68], "N": [2.76, 2.76]}, "guest's Bader charge, e": -1.1, "guest's Bader volume, Å³": 17.0, "guest's moment, μB": 0.0, "relaxation volume, Å³": 16.2, "atoms around the guest (x y z from it, Å)": "Nb -0.69 1.20 -1.73; Nb 0.69 -1.19 1.74; Nb 2.20 -0.82 -1.27; Nb -0.39 -2.32 -1.27; Nb -2.20 0.82 1.29; Nb 0.39 2.32 1.29; N 1.38 -2.39 0.01; N -1.38 2.39 0.01; N -1.34 -0.74 -2.57; N 1.31 0.79 -2.57; N 1.34 0.75 2.59; N -1.32 -0.79 2.59; Nb -3.02 -0.73 -1.25; Nb 2.14 2.25 -1.25; Nb -2.15 -2.25 1.26; Nb 3.03 0.73 1.26"}, "path": {"about": "Energies here are r²SCAN's with the quicker settings, over form A, which is the lowest with the final ones. These hops can be repeated without end, and each round advances the guest by 2.65 Å along [1 0 0] on average.", "forms": {"A": {"energy, eV": 0.0, "form": "The guest lies off the sites, 2.17 Å from the nearest."}, "B": {"energy, eV": 0.09, "form": "The guest lies off the sites, 1.66 Å from the nearest."}}, "hops": [{"from": "B", "to": "B", "in which": "the guest moves 1.52 Å", "top, eV": 0.72}, {"from": "B", "to": "B", "in which": "the guest moves 1.34 Å", "top, eV": 0.37}]}, "notes_on_the_results": {"doubts": ["With the quicker settings r²SCAN also found a structure 1.02 eV under the lowest interstitial, in which the defect has come apart or disordered the host. It isn't counted."]}, "run_times": ["r²SCAN relaxation of the perfect supercell, in our DFT code (108 atoms): 61 s on 16 vCPUs (AMD EPYC).", "r²SCAN single points at the full cutoff, on the fine mesh with a search for lower electronic states, and on the coarse mesh, in our DFT code (108 atoms): 679 s on 16 vCPUs (AMD EPYC).", "single points in PBEsol, RPBE, optB86b-vdW, in our DFT code (108 atoms): 146 s on 8 vCPUs (AMD EPYC).", "relaxations of a reference crystal or molecule in each functional, in our DFT code, 8 runs (1 to 9 atoms): 7 to 87 s each on 8 vCPUs (AMD EPYC).", "a search for forms and paths with the learned potential PET-OMat-S 1.0, which only proposes structures (109 atoms): 565 s on 8 vCPUs (Intel Xeon).", "a stretch of the search for the lowest path, which is many r²SCAN relaxations and elastic bands, in our DFT code (109 atoms): 135 s on one H100.", "r²SCAN single points at the full cutoff, on the fine mesh with a search for lower electronic states, and on the coarse mesh, in our DFT code, 4 runs (109 atoms): 32 to 47 s each on one H100.", "single points in PBEsol, RPBE, optB86b-vdW, in our DFT code (109 atoms): 33 s on one H100."]}